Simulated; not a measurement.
{"what": "One Ar atom of 50 eV hits bare monoclinic HfO₂(-111), along the normal, as an ion from a plasma would", "aimed_at": "point 1 of an evenly scattered sequence", "series": "Other records change one of the energy, the projectile, the angle, the aim and the surface.", "method": "Born–Oppenheimer dynamics on r²SCAN forces from plane-wave PAW DFT in VASP, at a cutoff of 400 eV, with the PAW files O_GW_new, Hf_sv_GW and Ar_GW, the Γ point, Gaussian smearing of 0.08 eV and no dipole correction. Our script moved the atoms by velocity Verlet, with a varying time step. The slab was relaxed in r²SCAN, to forces of 0.03 eV/Å, and starts at rest, with no thermal or zero-point motion. The Ar arrives as a neutral atom with 50 eV far from the surface, and stands for an ion that has been neutralised on its way in. The atoms at the slab's back are on weak springs, with friction and a mass of at least 16 daltons, so that they take up the shock as a deep solid would. Atoms over 4.6 Å to the side of the first contact have a weaker friction, which takes up what would have spread sideways, unless the projectile has touched them or they're off their sites. Spin-polarised states are tried as atoms come loose. They're also tried every 70 steps while a bond is broken. If a trial's state is lower, and the atom or group that gains the moment is loose, that gets the difference back as motion, having been pulled back by too high a state. Otherwise the difference is lost. Whatever comes clear of the slab is taken out of the cell, and its energy is corrected for the rest of its way by calculating it and the slab apart. The run ends 60 fs after the last atom had 1 eV or was on its way out, or at a limit of time or steps. It goes on for up to 510 fs after the hardest collision while a halogen, or a projectile heavier than He, is driven in and most of the energy is potential, since it may then rebound. If a bond has changed, an atom other than H is over 2 Å from its place, or the slab has gained or lost an atom, it's then relaxed with its back held, which is a sudden quench.", "surface": "The slab was cut from the bulk crystal, with 3 trilayers, of which the lowest is held. Its back is bare and relaxed. For this impact it was thickened by 3.2 Å of its crystal. The cell is Hf₄₈O₉₆, over 131 Å², and 12.0 Å thick. Here only 27 atoms count as its back, and the rest are free.", "known_errors": "This is one trajectory, and no yield or mean. The first collision changes smoothly with the aim and the energy, but what leaves and what damage stays can change wholly with a shift of a few tenths of an Å, as a real surface's vibrations would bring. The surface is undamaged, where one under a plasma is soon disordered. The electrons stay in their ground state, so an ion's neutralisation energy and any heating of the electrons are left out. Along the part of its path that lies no more than 1 Å outside the slab, Lindhard and Scharff's formula puts the projectile's loss to them at 3.8 eV (8% of its energy), which is only a rough guide for so slow an atom, and ignores the slab's gap, which should lessen it. The usual cells' sizes and frictions were tested with the learned potential NEP89 and a ZBL repulsion, on 780 impacts of Ar at 25 to 75 eV on 13 surfaces, against cells of about 800 to 1,500 atoms, which for the amorphous ones were wider but no deeper. The projectile's fate was the same in 97%, and the energy that it kept differed by a mean 0.4% of the impact's. Where either cell lost an atom off its top, both lost as many in about 70%. The counts of broken bonds differed by 28% of their mean. This sort of impact hasn't been checked against measurements.", "depths": "Depths count down from the host's top, which is the highest atom of its own elements in the slab at rest, outside any loose molecule, and are negative above that. Bonds are judged by distance.", "first_atoms_near_the_line_of_flight_in_r²SCAN": [{"atom": "O", "depth_Å": 1.17, "off_the_line_by_Å": 0.8, "bonded_to": "3 Hf", "its_shortest_bond_Å": 2.07, "Bader_charge_e": -1.32}, {"atom": "Hf", "depth_Å": 1.18, "off_the_line_by_Å": 1.59, "bonded_to": "6 O", "its_shortest_bond_Å": 2.0, "Bader_charge_e": 2.62}, {"atom": "O", "depth_Å": 3.14, "off_the_line_by_Å": 1.78, "bonded_to": "3 Hf", "its_shortest_bond_Å": 2.0, "Bader_charge_e": -1.28}, {"atom": "O", "depth_Å": 5.07, "off_the_line_by_Å": 0.73, "bonded_to": "4 Hf", "its_shortest_bond_Å": 2.14, "Bader_charge_e": -1.36}], "outcome_in_r²SCAN": "The Ar hasn't left by the end, when it's 1.4 Å beneath the host's top, with 0.4 eV of kinetic energy. Once relaxed it lies 2.4 Å beneath the host's top, 2.49 Å from the nearest O. Nothing leaves within 385 fs. Once relaxed, atoms of the slab that have moved by over 1 Å: 4 O (the deepest began 3.5 Å beneath the host's top), of which 1 took a like atom's place. The furthest move is 3.02 Å. Bonds between its remaining atoms that are broken: 6 Hf–O. New ones: 6 Hf–O (2.04 to 2.30 Å).", "the_trajectory_in_r²SCAN": {"fs": 385, "steps": 169, "the_projectile's_greatest_depth_Å": 2.99, "its_closest_approaches_Å": {"Hf": 1.71, "O": 1.51}, "greatest_kinetic_energy_of_one_of_the_slab's_atoms_eV": {"O": {"in_the_trajectory": 14.25, "from_a_head-on_collision_of_two_free_atoms": 40.84}, "Hf": {"in_the_trajectory": 4.91, "from_a_head-on_collision_of_two_free_atoms": 29.89}}, "where_the_energy_is_at_the_end_eV": {"the_motion_of_all_that_left": 0.0, "the_motion_of_all_that_stayed": 15.22, "potential_energy": 18.89, "taken_up_by_friction": 16.5, "lost_by_the_total's_error": -0.61}, "some_steps": {"columns": ["fs", "the projectile's depth, Å", "its kinetic energy, eV", "its nearest atom, Å", "the slab's kinetic energy, eV", "the potential energy, eV"], "rows": [[0.8, -2.92, 50.03, "O 3.72", 0.0, -0.03], [5.0, -2.27, 50.05, "O 3.23", 0.0, -0.05], [9.2, -1.62, 49.89, "O 2.81", 0.0, 0.11], [13.4, -0.97, 48.58, "O 2.29", 0.01, 1.4], [17.7, -0.33, 41.78, "O 1.75", 0.51, 7.69], [22.7, 0.31, 24.04, "O 1.51", 6.55, 19.45], [25.2, 0.55, 16.77, "O 1.59", 11.88, 21.4], [30.4, 0.94, 13.43, "Hf 1.83", 18.48, 18.11], [79.3, 2.66, 2.45, "O 2.15", 18.65, 28.62], [173.9, 2.07, 1.47, "O 2.41", 18.66, 25.46], [244.6, 2.77, 1.19, "O 2.18", 16.4, 24.22], [384.7, 1.4, 0.41, "O 2.17", 14.8, 18.89]]}}, "the_hardest_collision": {"about": "The step with the greatest force on the projectile, before anything had left. Its potential energy counts from the slab at rest and the projectile far away, and is a single point in each method on r²SCAN's structures.", "fs": 25.2, "depth_Å": 0.55, "nearest_atom": "O", "distance_Å": 1.59, "r²SCAN_force_eV_per_Å": 38.1, "the_projectile's_kinetic_energy_eV": 16.77, "potential_energy_eV": {"r²SCAN": 21.4, "r²SCAN+rVV10": 21.17, "PBEsol": 20.22, "RPBE": 22.21}, "the_methods'_spread": "1.99 eV, which is 4% of the impact's energy"}, "afterwards": {"about": "The slab was relaxed in r²SCAN to forces of 0.07 eV/Å, which can leave a few tenths of an eV of strain. The lasting energy is that of this slab over the untouched slab's and the free projectile's. The other methods' are single points on r²SCAN's structures.", "lasting_energy_eV (negative is downhill)": {"r²SCAN": 5.31, "r²SCAN+rVV10": 4.92, "PBEsol": 4.83, "RPBE": 6.31}, "methods_on_its_sign": "they agree", "starting_places_with_no_like_atom_within_1_Å": "3 O", "the_projectile's_place": "0.30 0.24 -2.38", "the_furthest_moves_of_over_1_Å": ["O from 0.72 -0.34 -1.17 to 1.51 -2.15 -3.45", "O from 1.46 -2.20 -3.54 to -0.41 -3.92 -2.96", "O from -0.42 -5.10 -2.50 to -0.72 -6.32 -2.35", "O from -0.06 -2.66 -0.96 to 0.31 -1.71 -0.55"]}, "starting_structure": {"about": "36 atoms at and beneath the first contact, relaxed in r²SCAN. All places are in Cartesian Å, with x and y from the aim, and z from the host's top. The line of flight crosses x = y = 0 at z = 2.00.", "cell": [[11.87, 0.0, 0.0], [-4.945, 11.033, 0.0], [0.0, 0.0, 26.0]], "r²SCAN_gap_on_these_k-points_eV": 4.42, "atoms": ["O 0.83 2.14 0.00", "O 0.17 -5.21 0.00", "O -2.49 -2.45 -0.44", "O 3.78 1.22 -0.44", "O -1.83 4.90 -0.44", "O -1.90 1.15 -0.56", "O 3.71 -2.53 -0.56", "Hf -0.69 3.01 -0.90", "Hf -1.35 -4.34 -0.90", "Hf 4.92 -0.66 -0.90", "O -0.06 -2.66 -0.96", "O 0.60 4.69 -0.96", "O 0.72 -0.34 -1.17", "Hf -1.30 -0.92 -1.18", "Hf 1.92 1.33 -1.43", "Hf -4.34 -2.35 -1.43", "Hf 1.85 -2.13 -1.48", "Hf -3.76 1.55 -1.48", "O -3.33 -0.46 -1.97", "O 2.93 3.22 -1.97", "O 2.27 -4.14 -1.97", "O 3.08 -0.56 -2.18", "O -2.53 3.12 -2.18", "O 0.24 2.26 -2.50", "O -1.24 -1.28 -3.14", "O 1.46 -2.20 -3.54", "O -4.14 1.48 -3.54", "O 2.26 1.37 -3.76", "Hf -2.99 -0.39 -4.08", "O -1.72 1.22 -4.22", "Hf 2.77 -0.61 -4.30", "Hf 0.22 1.81 -4.49", "O -0.90 3.64 -4.62", "Hf -0.30 -2.14 -4.77", "O 0.70 -0.19 -5.07", "O -1.97 -1.20 -5.65"]}, "run_times": ["r²SCAN relaxation in VASP (144 atoms): 2,528 s on 32 vCPUs (Intel Xeon).", "single points of a free atom or molecule in VASP, in several spin states (r²SCAN) (1 atoms): 32 s on 16 vCPUs (AMD EPYC).", "a leg of a r²SCAN trajectory in VASP, 3 runs (145 atoms): 3,102 to 7,429 s each on 32 vCPUs (AMD EPYC).", "single points in VASP (r²SCAN, r²SCAN+rVV10, PBEsol, RPBE), 3 runs (144 to 145 atoms): 552 to 798 s each on 32 vCPUs (AMD EPYC, Intel Xeon).", "single points of a free atom or molecule in VASP, in several spin states (r²SCAN, r²SCAN+rVV10, PBEsol, RPBE) (1 atoms): 54 s on 16 vCPUs (AMD EPYC).", "r²SCAN relaxation in VASP, after an impact (145 atoms): 2,729 s on 32 vCPUs (AMD EPYC).", "r²SCAN single point in VASP, with Bader's charges by critic2 (144 atoms): 340 s on 32 vCPUs (Intel Xeon)."]}